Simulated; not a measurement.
{"film": "amorphous In–W–Zn oxide (In:W:Zn = 3:1:2)", "defect": "an oxygen vacancy", "series": "Oxygen vacancies in amorphous In–W–Zn oxide (In:W:Zn = 3:1:2), from site to site", "method": "Plane-wave PAW DFT in our DFT code, at the one k-point (¼, ¼, ¼) and at the film's own fixed lattice. r²SCAN found the structures, with the middle of a smooth cutoff at 330 eV in the searches and then at 540 eV. HSE06, DD-PBE0 and HISS are single points at those structures, at 510 eV. DD-PBE0 has 1/ε∞ = 0.254 of exact exchange, by the film's calculated ε∞, and HISS is a double range-separated hybrid. An even number of electrons was relaxed without spin, and then tested for a lower magnetic state in r²SCAN, but in the hybrids' single points only at saddles with a narrow gap, and where W has about a fifth or more of r²SCAN's highest filled level. \"HSE06, relaxed\" is no single point, but has each structure converged again in HSE06. At each charge DFT relaxed starting structures about the site, and for a full shell that stayed there a learned potential proposed more. The lowest form at the site was taken, which needn't be the lowest in the cell. Where hops were searched, it then settled, step by step, into any lower minimum that it reaches with its electrons kept, either over less than 0.2 eV or, if that minimum is no hop away, by a way no higher than its lowest hop. Values are for the settled form unless they say otherwise. No search was made for single electrons on one or two W ions, which r²SCAN may not hold. A vacancy lies at that O site of the perfect film which is left over when all O are matched to those by the least movement, so it can move while trapped electrons stay on some of the same metals. An ionised one often settles at another site, and its main level then includes that move. Annealing, which wasn't done, would let an ionised one find lower sites and the glass close up further about it, and so raise its levels. Where no other start held two electrons, some moved metals or an O by 1 to 3 Å to make room for them, and how fast such a form arises is unknown. A hop moves an O or H by over 1.5 Å to another site, or changes what an H is bonded to. It keeps any trapped electrons at every minimum and saddle on its way, and in r²SCAN has a barrier back of at least 0.15 eV. Its barrier is r²SCAN's highest saddle over the start, with no zero-point energy or correction for images. Where it has several, those within 0.1 eV of that one were tested too, and some lower ones, as where its prefactor is large. Its rate adds the waiting time over any of them that lengthens the wait by a quarter or more in some method. An untested one may still be the slowest. A rate is along that one way, and counts no time in any minimum but the start. A hop's end may fall further. A single hop may be undone, so these aren't the activation energies of diffusion. Climbing-image nudged elastic bands (NEBs) ran towards the likeliest neighbouring minima. A saddle was sought at each hump, and any that converged was relaxed down both sides, until saddles, or NEBs with no hump, joined the two ends, or a few rounds had run. The lowest hops found are given, with each sort of end in turn. Rates are from harmonic transition-state theory with quantum modes and no thermal expansion, times Skodje and Truhlar's tunnelling factor for a parabolic barrier. A prefactor is one saddle's rate divided by exp(−barrier/kT), so it includes the zero-point energy, which the barrier leaves out. Every method's rate has r²SCAN's prefactor, in which any other mode within 15 cm⁻¹ of zero counts as 15. The modes are the whole cell's, at the lower cutoff. Structures and charges are r²SCAN's. A metal counts as bonded to O and to H within 2.65 and 2.45 Å for In, 2.55 and 2.25 Å for W and 2.5 and 2.25 Å for Zn. A bond to O is broken or made if it passes that by 0.15 Å on both sides. Coordinates are in Å from the O, the vacant site, the H or the middle of two H.", "film's_making": "The film is modelled by 6 cubic and periodic cells of 155 atoms, with no surface and no hydrogen of their own. They're fully oxidised (In at +3, W at +6, Zn at +2), so no cation dopes them, and they have no carriers. A learned potential cooled each from a melt, at 30 K/ps from 1,900 to 700 K, at no pressure. Its cations began mixed at random, and cells so small can't show whether they would separate. r²SCAN relaxed the cells to zero pressure, though a cube keeps a shear stress, mostly of 1 to 2 GPa, and aged them: it put a vacancy (neutral, and +2) or a proton at each O, or a hydride beside each metal atom, relaxed, undid that and relaxed again, and kept forms that were over 0.04 eV lower with no O–O or metal–metal bond. A wider search can still find lower ones. A sputtered or ALD film isn't made so, and its structure may differ.", "known_errors": "A random sample of defects was repeated, across some tens of amorphous oxides of In or Sn with various other cations. At the same structures, 55 r²SCAN barriers differed in VASP by 0.04 eV (root mean square; 5% of their mean). Against the RPA at the same structures, 227 barriers differed by 14% of their mean in r²SCAN, 8% in HSE06, 7% in DD-PBE0 and 18% in HISS (root mean squares). On average r²SCAN's were 7% lower, and HISS's 7% higher. The following tests are of the same methods in amorphous In–Ga–Zn oxides, and not in this film. At 34 sites r²SCAN's search was repeated with twice the effort and another seed. Of their 50 lowest barriers, 37 stayed within 0.05 eV. The rest moved by a median of 24%, and three several-fold, mostly as the defect began in another form. At the full cutoff and with opposite finite differences, 12 hops' r²SCAN prefactors moved by 0.08 of a decade (root mean square; 20%), but the harmonic approximation itself wasn't tested. Converged again in cells eight times as large, in r²SCAN at the lower cutoff, 61 barriers moved by 0.10 eV (root mean square; 12% of their mean), and most where the defect rearranges the film widely. Nine more had saddles whose filled level lay over r²SCAN's conduction edge or within 0.3 eV of it, and at least four of those ionised. Even with their electrons kept at the defect, the nine fell by 25% on average (17% in HSE06 at those structures), and two by over 75%. ", "lab_check": "Nothing that this method gives for defects in this film has been checked against measurements. Against six measured amorphous oxides with Sn or Mg, HSE06's gaps were on average 31% too narrow, and HISS's and DD-PBE0's 12 and 15% off (root mean squares). What follows is of the same method in oxides of In, Ga and Zn alone. We found no measured barrier or rate that is known to be this defect's, so these values are unchecked. Models of films' anneals and transistors' drift that were built on like calculations have missed their tests against measurements.", "cell": {"atoms": "In30 W10 Zn20 O95", "side_Å": 12.64, "film's_density_g/cm³": 6.67}, "site": "cell 2, site 79 (In3Zn), an O that was chosen at random, apart from its cell's others", "charges": [{"charge": "+2", "start": {"vacant_O_site_in_the_perfect_film": {"its_metals_(and_how_many_O_each_has)": "In at 2.08 Å (5 O), In at 2.16 Å (6 O), Zn at 2.17 Å (5 O), In at 2.23 Å (5 O)", "Bader_charge_e": -1.29, "electron's_potential_energy_over_the_mean_at_O_eV": 0.53}}, "search": "14 relaxations at neighbouring places, 69 NEBs and 61 saddles", "hops": [{"hop": "the vacancy moves", "saddles_on_the_way": 4, "at_the_highest": "a rearrangement on the way", "film's_change": {"furthest_move": "O by 2.08 Å", "move_over_0.5_Å": "14 O, 1 In, 3 Zn and 2 W", "bonds_broken": "4 In–O, 2 W–O and 6 Zn–O", "bonds_made": "6 In–O, 1 W–O and 6 Zn–O"}, "saddle": {"its_unstable_mode_moves_most": "O", "moving_O's_metals": "Zn at 1.82 Å (4 O), Zn at 1.91 Å (5 O), In at 2.09 Å (6 O)", "atoms_within_3.5_Å_of_the_moving_O_xyz": "O 0.00 0.00 0.00; Zn -1.58 0.60 -0.68; Zn -0.05 -0.22 1.90; In 1.97 -0.59 -0.39; O 1.76 -1.16 1.59; O -2.30 -1.42 -0.48; O 1.61 0.53 -2.17; W -0.98 -2.65 -0.37; O 0.79 -2.66 -0.74; O -0.66 -2.47 1.48; O 2.83 1.31 0.43; O -0.50 2.80 -1.37; O -1.54 0.66 -2.70; O -1.81 -0.03 2.70; O 0.91 1.24 2.93; In 0.63 3.00 1.55", "imaginary_wavenumber_cm⁻¹": 138}, "end": {"metals_about_the_emptied_site": "InW"}, "end_over_the_start_eV": {"r²SCAN": -0.45, "HSE06": -0.35, "DD-PBE0": -0.34, "HISS": -0.18, "HSE06, relaxed": -0.39}, "barrier_eV": {"r²SCAN": 0.44, "HSE06": 0.62, "DD-PBE0": 0.63, "HISS": 0.93, "HSE06, relaxed": 0.62}, "barrier's_range_across_methods": {"eV": 0.49, "percent_of_their_mean": 76}, "zero-point_change_eV": -0.08, "other_saddles_that_slow_it": [{"over_r²SCAN's_highest_eV": {"r²SCAN": -0.04, "HSE06": -0.08, "DD-PBE0": -0.08, "HISS": -0.13}, "imaginary_wavenumber_cm⁻¹": 70, "zero-point_change_eV": -0.08, "prefactor_THz": {"100 °C": 170.0, "250 °C": 120.0, "400 °C": 110.0}}, {"over_r²SCAN's_highest_eV": {"r²SCAN": -0.13, "HSE06": -0.15, "DD-PBE0": -0.15, "HISS": -0.22}, "imaginary_wavenumber_cm⁻¹": 33, "zero-point_change_eV": -0.07, "prefactor_THz": {"100 °C": 59.0, "250 °C": 44.0, "400 °C": 39.0}}], "rates": {"100 °C": {"prefactor_THz": 460.0, "log10_of_the_rate_per_second": {"r²SCAN": 8.5, "HSE06": 6.1, "DD-PBE0": 6.0, "HISS": 2.1, "HSE06, relaxed": 6.1}, "range_in_decades": 6.4}, "250 °C": {"prefactor_THz": 360.0, "log10_of_the_rate_per_second": {"r²SCAN": 9.9, "HSE06": 8.3, "DD-PBE0": 8.2, "HISS": 5.5, "HSE06, relaxed": 8.3}, "range_in_decades": 4.4}, "400 °C": {"prefactor_THz": 320.0, "log10_of_the_rate_per_second": {"r²SCAN": 10.7, "HSE06": 9.5, "DD-PBE0": 9.4, "HISS": 7.4, "HSE06, relaxed": 9.4}, "range_in_decades": 3.3}}, "notes": ["Its rates count the other saddles given too, while the barrier and the prefactor beside them are those of r²SCAN's highest alone. A height over it is from single points at both saddles, as the search left them, with spin tested only at a narrow gap. Relaxed HSE06 takes HSE06's."]}, {"hop": "the vacancy moves", "saddles_on_the_way": 4, "at_the_highest": "a rearrangement on the way", "film's_change": {"furthest_move": "O by 1.87 Å", "move_over_0.5_Å": "15 O, 5 In and 3 Zn", "bonds_broken": "6 In–O and 5 Zn–O", "bonds_made": "7 In–O, 1 W–O and 8 Zn–O"}, "saddle": {"its_unstable_mode_moves_most": "O", "moving_O's_metals": "Zn at 1.84 Å (4 O), In at 2.12 Å (6 O), In at 2.18 Å (6 O)", "atoms_within_3.5_Å_of_the_moving_O_xyz": "O 0.00 0.00 0.00; Zn 1.83 -0.21 -0.14; In -0.41 -1.89 0.88; In -1.23 1.77 -0.35; O -2.76 0.35 -0.23; Zn 0.26 0.22 -2.79; O 1.25 -2.49 -0.58; O 0.68 -1.07 2.57; O -1.33 1.16 -2.42; O -0.78 2.29 1.79; In -0.01 0.80 2.91; O -0.61 -1.63 -2.62; O 2.76 1.29 0.85; O 0.46 3.10 -0.66; O -2.10 -2.46 -0.32; In -2.57 -0.94 -1.87; O 1.84 -0.89 -2.62", "imaginary_wavenumber_cm⁻¹": 55}, "end": {"metals_about_the_emptied_site": "In2Zn2"}, "end_over_the_start_eV": {"r²SCAN": 0.34, "HSE06": 0.44, "DD-PBE0": 0.44, "HISS": 0.68, "HSE06, relaxed": 0.44}, "barrier_eV": {"r²SCAN": 0.49, "HSE06": 0.58, "DD-PBE0": 0.59, "HISS": 0.76, "HSE06, relaxed": 0.58}, "barrier's_range_across_methods": {"eV": 0.26, "percent_of_their_mean": 44}, "zero-point_change_eV": -0.05, "other_saddles_that_slow_it": [{"over_r²SCAN's_highest_eV": {"r²SCAN": -0.1, "HSE06": -0.04, "DD-PBE0": -0.04, "HISS": 0.03}, "imaginary_wavenumber_cm⁻¹": 70, "zero-point_change_eV": -0.08, "prefactor_THz": {"100 °C": 170.0, "250 °C": 120.0, "400 °C": 110.0}}, {"over_r²SCAN's_highest_eV": {"r²SCAN": -0.19, "HSE06": -0.11, "DD-PBE0": -0.11, "HISS": -0.05}, "imaginary_wavenumber_cm⁻¹": 33, "zero-point_change_eV": -0.07, "prefactor_THz": {"100 °C": 59.0, "250 °C": 44.0, "400 °C": 39.0}}], "rates": {"100 °C": {"prefactor_THz": 130.0, "log10_of_the_rate_per_second": {"r²SCAN": 7.4, "HSE06": 6.1, "DD-PBE0": 6.1, "HISS": 3.3, "HSE06, relaxed": 6.1}, "range_in_decades": 4.1}, "250 °C": {"prefactor_THz": 110.0, "log10_of_the_rate_per_second": {"r²SCAN": 9.2, "HSE06": 8.2, "DD-PBE0": 8.2, "HISS": 6.2, "HSE06, relaxed": 8.2}, "range_in_decades": 3.1}, "400 °C": {"prefactor_THz": 100.0, "log10_of_the_rate_per_second": {"r²SCAN": 10.2, "HSE06": 9.4, "DD-PBE0": 9.3, "HISS": 7.7, "HSE06, relaxed": 9.4}, "range_in_decades": 2.5}}, "notes": ["Its rates count the other saddles given too, while the barrier and the prefactor beside them are those of r²SCAN's highest alone. A height over it is from single points at both saddles, as the search left them, with spin tested only at a narrow gap. Relaxed HSE06 takes HSE06's."]}, {"hop": "the vacancy moves", "saddles_on_the_way": 3, "at_the_highest": "a rearrangement on the way", "film's_change": {"furthest_move": "O by 2.21 Å", "move_over_0.5_Å": "7 O, 3 Zn and 1 In", "bonds_broken": "3 In–O, 1 W–O and 4 Zn–O", "bonds_made": "3 In–O and 3 Zn–O"}, "saddle": {"its_unstable_mode_moves_most": "O", "moving_O's_metals": "Zn at 1.90 Å (4 O), In at 2.14 Å (6 O), In at 2.19 Å (5 O)", "atoms_within_3.5_Å_of_the_moving_O_xyz": "O 0.00 0.00 0.00; Zn -0.17 0.25 -1.88; In -0.14 -0.17 2.13; In 1.85 -1.16 -0.21; O 1.94 -0.44 1.96; O 2.70 0.49 -1.00; O -2.06 0.20 -2.25; Zn 0.69 2.98 0.06; O 0.80 -2.98 -0.52; Zn -2.87 0.75 1.03; O -2.89 -1.21 0.62; In -1.41 -2.87 0.18; O -0.84 -2.24 2.19; O 0.79 -1.42 -2.85; O -2.04 0.33 2.73", "imaginary_wavenumber_cm⁻¹": 68}, "end": {"metals_about_the_emptied_site": "InZn3"}, "end_over_the_start_eV": {"r²SCAN": 0.41, "HSE06": 0.3, "DD-PBE0": 0.3, "HISS": 0.26, "HSE06, relaxed": 0.26}, "barrier_eV": {"r²SCAN": 0.69, "HSE06": 0.69, "DD-PBE0": 0.7, "HISS": 0.8, "HSE06, relaxed": 0.69}, "barrier's_range_across_methods": {"eV": 0.11, "percent_of_their_mean": 15}, "zero-point_change_eV": -0.01, "other_saddles_that_slow_it": [{"over_r²SCAN's_highest_eV": {"r²SCAN": -0.07, "HSE06": -0.15, "DD-PBE0": -0.15, "HISS": -0.24}, "imaginary_wavenumber_cm⁻¹": 41, "zero-point_change_eV": 0.03, "prefactor_THz": {"100 °C": 0.6, "250 °C": 0.72, "400 °C": 0.78}}], "rates": {"100 °C": {"prefactor_THz": 4.8, "log10_of_the_rate_per_second": {"r²SCAN": 3.1, "HSE06": 3.3, "DD-PBE0": 3.2, "HISS": 1.9, "HSE06, relaxed": 3.3}, "range_in_decades": 1.4}, "250 °C": {"prefactor_THz": 4.8, "log10_of_the_rate_per_second": {"r²SCAN": 5.7, "HSE06": 5.9, "DD-PBE0": 5.9, "HISS": 5.0, "HSE06, relaxed": 5.9}, "range_in_decades": 1.0}, "400 °C": {"prefactor_THz": 4.8, "log10_of_the_rate_per_second": {"r²SCAN": 7.1, "HSE06": 7.3, "DD-PBE0": 7.3, "HISS": 6.7, "HSE06, relaxed": 7.4}, "range_in_decades": 0.7}}, "notes": ["Its rates count the other saddle given too, while the barrier and the prefactor beside them are those of r²SCAN's highest alone. A height over it is from single points at both saddles, as the search left them, with spin tested only at a narrow gap. Relaxed HSE06 takes HSE06's."]}]}, {"charge": "0", "start": {"vacant_O_site_in_the_perfect_film": {"its_metals_(and_how_many_O_each_has)": "In at 2.08 Å (5 O), In at 2.16 Å (6 O), Zn at 2.17 Å (5 O), In at 2.23 Å (5 O)", "Bader_charge_e": -1.29, "electron's_potential_energy_over_the_mean_at_O_eV": 0.53}, "trapped_electrons": {"of_the_highest_filled_level": "In with 4 O has 27% (and gains 0.80 e), In with 5 O has 11% (and gains 0.30 e)", "closest_of_those_metals": "In–In at 3.07 Å, against 3.86 in the perfect film"}}, "search": "15 relaxations at neighbouring places, 27 NEBs and 21 saddles", "ionising": "It can give electrons to the conduction band. In r²SCAN the lowest such way found has its top 0.84 eV over the start. That is only an upper bound, and has no rate, since the band lies well over its true edge at this k-point. That way is lower than any hop that was found at this charge, so in r²SCAN it would probably ionise first.", "hops": [{"hop": "the vacancy moves", "saddles_on_the_way": 1, "film's_change": {"furthest_move": "O by 2.65 Å", "move_over_0.5_Å": "3 O, 2 Zn and 1 In", "bonds_broken": "2 In–O and 4 Zn–O", "bonds_made": "3 In–O and 3 Zn–O"}, "saddle": {"its_unstable_mode_moves_most": "O", "moving_O's_metals": "In at 2.15 Å (6 O), In at 2.17 Å (5 O), In at 2.19 Å (5 O), In at 2.60 Å (5 O)", "atoms_within_3.5_Å_of_the_moving_O_xyz": "O 0.00 0.00 0.00; In 0.08 2.01 0.76; In -1.62 -0.82 -1.19; In 0.29 -1.71 1.34; In 1.68 0.23 -1.97; O -0.28 -2.61 -0.55; O 2.33 -1.75 0.38; O 2.12 1.99 0.71; O -2.85 0.90 -0.74; In 2.96 0.15 0.99; O 1.60 -0.61 2.72; O -1.93 2.26 1.31; O -0.32 3.10 -1.06; O 0.10 1.60 3.02; Zn -3.08 0.66 1.37", "imaginary_wavenumber_cm⁻¹": 180}, "end": {"trapped_electrons": {"of_the_highest_filled_level": "In with 4 O has 26% (and gains 0.79 e), In with 5 O has 11% (and gains 0.29 e)", "closest_of_those_metals": "In–In at 3.09 Å, against 3.66 in the perfect film"}, "metals_about_the_emptied_site": "In3Zn"}, "end_over_the_start_eV": {"r²SCAN": 0.09, "HSE06": 0.03, "DD-PBE0": 0.03, "HISS": 0.08}, "barrier_eV": {"r²SCAN": 0.91, "HSE06": 1.17, "DD-PBE0": 1.25, "HISS": 1.65}, "barrier's_range_across_methods": {"eV": 0.74, "percent_of_their_mean": 60}, "zero-point_change_eV": -0.09, "rates": {"100 °C": {"prefactor_THz": 170.0, "log10_of_the_rate_per_second": {"DD-PBE0": -2.7}}, "250 °C": {"prefactor_THz": 120.0, "log10_of_the_rate_per_second": {"DD-PBE0": 2.0}}, "400 °C": {"prefactor_THz": 110.0, "log10_of_the_rate_per_second": {"DD-PBE0": 4.6}}}, "notes": ["At the saddle, in r²SCAN, HSE06, HISS and relaxed HSE06, the highest filled level lies over the conduction edge or within 0.3 eV of it, so in a larger cell the band may take its electrons."]}], "notes": ["The search went on past any minimum in which its electrons stayed on the same two metals, or in the same lone pair of a Sn, Sb or Ge, and counted that as its own site.", "At the start, relaxing in HSE06 led to another structure, with a move of 1.1 Å, so that has no value."]}], "note_on_the_runs": "A run of rough relaxations has up to four, with the time of all and the steps of the longest.", "run_times": ["rough r²SCAN relaxations of a search, in our DFT code, 8 runs (154 atoms): 352 to 1,171 s each on 4 vCPUs (AMD EPYC, Intel Xeon).", "rough r²SCAN bands, with their saddles and descents, in our DFT code, 96 runs (154 atoms): 181 to 7,108 s each on 4 vCPUs (AMD EPYC, AMD EPYC 9755, Intel Xeon).", "r²SCAN saddle search and single point, in our DFT code, 5 runs (154 atoms): 218 to 918 s each on 8 vCPUs (AMD EPYC, Intel Xeon).", "single points in HSE06, DD-PBE0, HISS, with the search for lower states, in our DFT code, 8 runs (154 atoms): 40 to 194 s each on one H100.", "HSE06 saddle search and single point, in our DFT code, 4 runs (154 atoms): 34 to 63 s each on one H100.", "r²SCAN relaxation and single point, in our DFT code, 4 runs (154 atoms): 234 to 501 s each on 8 vCPUs (AMD EPYC, Intel Xeon).", "HSE06 relaxation and single point, in our DFT code, 4 runs (154 atoms): 26 to 43 s each on one H100.", "the whole cell's rough r²SCAN force constants, by finite differences, in our DFT code, 9 runs (154 atoms): 143 to 193 s each on one H100.", "single points in r²SCAN, HSE06, DD-PBE0, HISS, with the search for lower states, in our DFT code, 6 runs (154 atoms): 44 to 87 s each on one H100."]}